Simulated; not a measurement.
{"formula": "Ca6EuO(PO4)4", "space_group": "R-3m", "property": "orbital make-up of the electronic states", "method": {"name": "r²SCAN, with Löwdin's projections of the states", "program": "our DFT code", "known_error": "In our tests on 61 crystals, our DFT code and VASP agreed within 0.05 eV on a centre and 1 point on a share nine times in ten, but another choice of orbitals often changes a share by 10 to 60% of itself, and typically moves a centre by 0.1 eV, or by 0.3 for an early metal's d and 0.7 for a metal's p."}, "notes": ["Our DFT code projects the states on free atoms' orbitals, made orthogonal by Löwdin's method, and our own script averages over energy, so counts and shares are approximate.", "A shell's centre is the mean energy of the middle 80% of its filled states, over all its element's atoms, and its marks are the means around their 10% and 90% points. Its count includes its share of the bonds, so a formally empty shell has one too.", "What a shell has below the lowest energy that is counted, as in the 2s bands of N, O and F, is left out, so its count can be short.", "Energies are from the valence-band top, and states are counted down to −12 eV. A shell may have gaps between its marks, so its centre is a mean and needn't be a level. Weight in a distant band can pull a mark far out, and the centre too.", "The shares of the highest filled and the lowest empty state are means over any states that are degenerate with them. Those within 0.3 eV can differ, since a flatter band nearby can outweigh that state.", "The empty d shell of Ca is projected on for the shares, and not for the counts.", "The d shells of Ca and Eu are wide enough to take in part of the neighbours' states, so their weight in the filled states can be too high.", "These states are calculated without spin–orbit coupling, which would split Eu 4f.", "The remaining notes are on the crystal's structure and ground state.", "r²SCAN can make the volume of a compound of divalent Eu 5% too small.", "r²SCAN puts europium's filled 4f states too high, so the real gap may be much wider than r²SCAN's.", "r²SCAN can choose the wrong magnetic order, or give one to a crystal that really has none."], "caution": "Some of these results are doubtful; see the notes after them.", "structure": {"cell": {"a": 7.045, "c": 24.989}, "sites": [["Ca", "18h", 0.1556, 0.8444, 0.4358], ["Eu", "3a", 0, 0, 0], ["P", "6c", 0, 0, 0.1321], ["P", "6c", 0, 0, 0.3178], ["O", "3b", 0, 0, 0.5], ["O", "6c", 0, 0, 0.1941], ["O", "6c", 0, 0, 0.3799], ["O", "18h", 0.1186, 0.8814, 0.7039], ["O", "18h", 0.1191, 0.8809, 0.1131]], "relaxed_in": "r²SCAN", "starting_structure": "a guess, made by putting other elements into another crystal's structure, and relaxing or resizing it with learned potentials"}, "values": {"filled_shells": {"Eu 5d": {"electrons_per_atom": 0.6, "centre_eV": -6.9, "lower_mark_eV": -9.6, "upper_mark_eV": -4.7}, "Eu 4f": {"electrons_per_atom": 7.0, "centre_eV": -0.1, "lower_mark_eV": -0.2, "upper_mark_eV": 0.0}, "P 3p": {"electrons_per_atom": 1.0, "centre_eV": -8.91, "lower_mark_eV": -9.5, "upper_mark_eV": -7.3}, "O 2p": {"electrons_per_atom": 5.1, "centre_eV": -6.46, "lower_mark_eV": -9.6, "upper_mark_eV": -4.2}}, "shares_within_0.3_eV_of_the_valence_band_top_percent": {"Eu 4f": 99}, "shares_within_0.3_eV_of_the_conduction_band_bottom_percent": {"Ca 3d": 22, "Eu 5d": 10, "O 2p": 2, "the rest": 65}, "shares_of_the_highest_filled_state_percent": {"Eu 4f": 99, "O 2p": 1}, "shares_of_the_lowest_empty_state_percent": {"Ca 3d": 18, "Eu 5d": 10, "O 2p": 1, "the rest": 72}, "other_spins_edge_below_the_valence_band_top_eV": 3.22, "other_spins_edge_above_the_conduction_band_bottom_eV": 0.14, "top_and_bottom_have_opposite_spins": false}, "ground_state": {"method": "r²SCAN", "program": "our DFT code", "energy_above_hull_meV_per_atom": 5, "magnetic_order": "ferromagnetic", "kind_of_order_is_decided_in_this_method": false}, "notes_on_the_results": {"notes": ["The rest of the states lies in shells that aren't named, such as most elements' outer s, or in no orbital, as between the atoms. At the conduction-band bottom it is so large that the named shells are a poor description. Most metals' empty p shells aren't projected on, so their neighbours' counts and shares take in part of that weight.", "The remaining notes are on the crystal's structure and ground state.", "The magnetic order is undecided, since the lowest states are too close to rank with confidence. The spins lie 7.0 Å or more apart and hardly couple, so they would be paramagnetic at all but the lowest temperatures.", "The gap depends on the order: in r²SCAN and on the same k-points, another state, with opposed spins and no net moment, has a gap that is 0.06 eV wider."]}, "run_times": {"this_property": ["Our DFT code, r²SCAN single point with density of states, 2 runs (28 atoms, 5×5×5 k-mesh, 10×10×10 k-mesh for the density of states, spin-polarised): 2.4 to 2.6 min each on 16 vCPUs (Intel Xeon).", "Of these, the runs added for the analysis of the shells (methods run: r²SCAN) used 41 vCPU-minutes.", "Of these, the runs added for the analysis of the band edges (methods run: r²SCAN) used 38 vCPU-minutes.", "A calculation may also rest on runs that weren't added for it."]}}